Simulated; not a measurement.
{"title": "Electromigration barriers: the Al vacancy in Al2Y", "crystal": {"formula": "Al2Y", "structure": "C15", "space group": "Fd-3m (227)", "r²SCAN conventional cell's edges in Å, and its angles": [7.855, 7.855, 7.855, 90.0, 90.0, 90.0]}, "method": "Plane-wave PAW DFT in our DFT code, in a periodic cell of 96 sites, at the perfect crystal's lattice at 0 K, with no spin–orbit coupling or zero-point energy. The learned potential PET-MAD proposed the starting structures, and gives none of the values. Structures and vibrations are r²SCAN's, without spin, with 0.25 eV of Gaussian smearing and k-points about 0.23 Å⁻¹ apart. Energies are single points on an interpolated mesh that is three times as fine, extrapolated from 0.15 eV of smearing to none, each with a search for lower electronic and magnetic states at 0.40 Å⁻¹. PBEsol and RPBE take those structures, scaled to their own volumes of the crystal. The smooth cutoff's middle is 360 eV in r²SCAN and 360 eV in the others. Each energy is corrected to zero pressure, by r²SCAN's stress and bulk modulus.", "lab_check": "This method missed its lab check. The main method differed from the measured values of 12 energies of vacancies' formation and migration by 12% on average; 5 elements' activation energies of self-diffusion by 3% on average; 5 elements' diffusion coefficients at high temperatures by a factor of 6.9 on average (all too low); 7 tracers' activation energies in compounds by 27% on average (5 too high); and 4 tracers' diffusion coefficients in compounds by a factor of 110 on average (all too low). Those are in Al, Co, Cu, Mo, MoSi2, Ni2Si, Ni3Al, NiAl, TiAl and W, and we found no firm value for Ru, Rh or Ir. Only the compounds' tracers were outside our limits. Compounds were taken as exactly stoichiometric, though a slight excess of one element can move their energies by more than these misses.", "our_tests": "In r²SCAN, in five or six crystals of high symmetry, cells of over twice the size moved 24 single defects' formation energies by 2% on average (0.13 eV at most), and 10 vacancies' barriers by 2% (0.08 eV). One of those cells' 9 searches for an interstitial missed its lowest form, by 0.2 eV. Denser k-points moved such energies by under 1% on average, and prefactors by up to threefold. A second search, on another potential, repeated 20 of 20 defects' barriers, and VASP's single points differed on 13 by under 1% on average (0.04 eV at most). A search can still miss a lower form or route. ", "about": "As this defect travels it carries 1 Al atom the other way. A migration barrier is the highest saddle of the lowest route found on which the defect advances without end, over the lowest form that has the same atoms, which needn't lie on that route. How much it carries depends on its number too, so the activation energy adds its formation energy, with atoms taken from or given to the bulk. That is an effective energy at 300 °C, with the chemical potentials that the bulk's single defects set at the exact composition. Rates are from classical harmonic transition-state theory, with the forms in equilibrium with each other, and are poor for barriers under about 0.15 eV. All methods use r²SCAN's vibrations of all the free atoms, in which any mode under 1.0 THz counts as that, but for a saddle's unstable one. Diffusion is that of a walk on the listed hops. A hop with no prefactor of its own takes that of r²SCAN's limiting one, and a form with no vibrations of its own takes the entropy of r²SCAN's lowest. The walk's count of parallel paths can be threefold off. The temperatures stand for a working chip, an accelerated test and the hottest step in making its wiring, at zero pressure. The current's force isn't calculated here. Lengths are in Å, volumes in Å³, charges in e and moments in μB. Bader charges are rough, and are left out where the program found their basins unstable.", "search": {"about": "The potential tried hops of near atoms of either element into an empty site, and of two in a chain where one alone fell back. The defect had to stay within about 5 Å across, with at most three further misplaced atoms or empty sites. It sought no saddle over 7 eV. r²SCAN screened the likely hops by single points, and refined the lowest routes by climbing-image elastic bands.", "on the potential": {"forms": 7, "elastic bands": 7}, "in r²SCAN": {"single points": 2, "relaxations": 1, "elastic bands": 1}}, "effective formation energy of its lowest form, eV": {"r²SCAN": 1.74, "PBEsol": 1.65, "RPBE": 1.53, "spread": "0.21 eV, or 13% of their mean size"}, "supercell": [[7.8549, 7.8549, 7.8549], [-7.8549, 7.8549, 7.8549], [7.8549, -7.8549, 7.8549]], "perfect crystal, in r²SCAN": {"Al": {"mean Bader charge": -0.69, "mean Bader volume": 21.7}, "Y": {"mean Bader charge": 1.39, "mean Bader volume": 17.1}}, "forms, with energies over each method's lowest": [{"form": 1, "energy, eV": {"r²SCAN": 0.0, "PBEsol": 0.0, "RPBE": 0.0}, "in r²SCAN": {"parts": [{"part": "Al vacancy", "neighbours": {"Al": "6 at 2.74", "Y": "6 at 3.29"}, "neighbours in the perfect cell": {"Al": "6 at 2.78", "Y": "6 at 3.26"}, "neighbours' mean Bader charges": {"Al": -0.77, "Y": 1.37}}], "structure": {"elements, in order": "Al63Y32", "positions": [[2.9495, 2.9686, 4.8862], [-2.9684, 10.8234, 10.8044], [4.8864, 4.9055, 4.8862], [6.8569, 4.904, 6.857], [6.873, 2.9443, 8.8354], [0.9805, 10.7992, 14.7279], [8.8344, 4.906, 8.8345], [6.8892, 0.9658, 10.795], [6.8763, -0.9812, 12.7725], [8.8599, -1.005, 10.7964], [8.8361, 0.9785, 12.7725], [2.9455, -2.9455, 2.9456], [10.8035, 2.9474, 12.7694], [-2.9404, 2.9474, 10.8035], [4.9116, -2.942, 4.9116], [6.8892, -2.9402, 6.8892], [6.8763, -4.9175, 8.8362], [0.9813, 2.9374, 14.7311], [8.8601, -2.942, 8.8596], [10.8004, 0.9816, 14.7277], [2.9425, 6.8782, 8.8385], [4.91, 6.8813, 6.8697], [4.9108, 8.8368, 8.8353], [2.9456, 4.9093, 10.8005], [2.9487, 2.9404, 12.7624], [4.9115, 2.9434, 10.7969], [4.9146, 4.9063, 12.7623], [-0.9818, 0.9821, 2.9457], [6.873, 6.8746, 12.7657], [0.9767, -0.9835, 2.9425], [0.9735, 0.9852, 4.91], [6.873, 4.9092, 14.728], [6.8699, 2.9448, 16.6832], [8.8353, 2.944, 14.7278], [8.8386, 4.9123, 16.6864], [2.951, 0.998, 6.857], [2.9491, -0.9796, 8.8345], [4.9107, -0.9805, 6.873], [4.9107, 0.9819, 8.8353], [-0.998, 8.8528, 10.8061], [-0.9818, 6.8744, 12.7656], [0.9795, 6.8753, 10.804], [0.9804, 8.8367, 12.7657], [2.9456, -2.9455, 10.8005], [2.942, 10.7982, 12.7665], [-2.9474, 2.9404, 2.9488], [-2.9474, 4.9063, 4.9146], [2.9401, 8.8206, 14.744], [2.9416, 6.8499, 16.7143], [4.9176, 6.8737, 14.7311], [4.9176, 8.8334, 16.6908], [-0.9818, 4.9093, 6.8729], [-0.9819, 2.9441, 8.8352], [0.9734, 2.945, 6.8697], [0.9766, 4.9124, 8.8385], [-0.982, 0.9817, 10.8003], [6.8698, 6.8812, 20.6197], [0.9837, -0.9766, 10.7973], [0.9804, 0.982, 12.7657], [2.9456, 0.9821, 14.7281], [-4.9124, 6.8714, 8.8316], [-2.9441, 6.8747, 6.873], [-2.9449, 8.84, 8.8284], [1.9577, 1.9346, 1.9576], [-0.0034, -0.0049, -0.0032], [5.8979, 1.957, 5.898], [3.9222, 0.0131, 3.9224], [5.9042, -1.9689, 9.8238], [3.9286, -3.9239, 7.8597], [9.8239, 1.9507, 9.8237], [7.8481, 0.0067, 7.8482], [5.8945, -5.8862, 5.8944], [11.7885, 0.0293, 11.7883], [1.9575, 5.8974, 5.9203], [-0.0294, 3.9212, 3.9337], [1.9674, 1.9687, 9.8174], [0.0051, 0.0033, 7.8515], [5.8863, 5.8876, 9.8175], [3.9222, 3.9327, 7.842], [5.8946, 1.9604, 13.741], [3.9285, -0.0048, 11.7787], [1.9675, -1.9625, 5.8862], [7.8598, 3.9263, 11.7785], [-1.9686, 5.8925, 9.8223], [-3.9312, 3.9264, 7.8598], [1.9625, 9.8235, 9.8223], [-0.0033, 7.8581, 7.8599], [1.969, 5.8859, 13.759], [0.0048, 3.931, 11.7835], [-1.9687, 1.9605, 5.8945], [3.9237, 7.85, 11.7835], [5.92, 5.8971, 17.6674], [3.9338, 3.921, 15.6804], [-5.8923, 5.8877, 5.8863], [-0.0127, 11.7875, 11.7772]]}}}], "hops, with energies likewise": [{"hop": 1, "from form": 1, "to form": 1, "moves": ["Al goes 2.71 Å along about ⟨01-1⟩, from Al's site to Al's site"], "saddle, eV": {"r²SCAN": 0.94, "PBEsol": 0.81, "RPBE": 0.79}, "r²SCAN Vineyard prefactor from form 1, THz": 7.7}], "directions": {"in any direction": {"the hops in one period of r²SCAN's route, each in some orientation and sense": [1, 1], "limiting hop": {"r²SCAN": 1, "PBEsol": 1, "RPBE": 1}, "migration barrier, eV": {"r²SCAN": 0.94, "PBEsol": 0.81, "RPBE": 0.79, "spread": "0.16 eV, or 18% of their mean size"}, "activation energy, with its formation, eV": {"r²SCAN": 2.68, "PBEsol": 2.47, "RPBE": 2.32, "spread": "0.37 eV, or 15% of their mean size"}, "r²SCAN migration volume": 3.0, "rates": {"r²SCAN unstable mode, i THz": 4.3, "r²SCAN Vineyard prefactor from form 1, in the fixed cell, THz": 7.7, "prefactor with thermal expansion, as used, THz": 15.0, "log10 of the passages over one such saddle each way, per second, over the number of defects in the lowest form": {"100 °C": {"r²SCAN": 0.5, "PBEsol": 2.2, "RPBE": 2.6, "spread": 2.1}, "300 °C": {"r²SCAN": 4.9, "PBEsol": 6.0, "RPBE": 6.3, "spread": 1.4}, "400 °C": {"r²SCAN": 6.1, "PBEsol": 7.1, "RPBE": 7.3, "spread": 1.2}}}, "log10 of the defect's own diffusion coefficient at 300 °C, in cm²/s": {"r²SCAN": -10.2, "PBEsol": -9.1, "RPBE": -8.8}, "limiting saddle, in r²SCAN": {"moving atoms": [{"element": "Al", "off the straight line": 0.19, "neighbours": {"Al": "2 at 2.61", "Y": "1 at 2.91, 2 at 3.01"}}], "structure": {"elements, in order": "Al63Y32", "positions": [[2.7621, 3.9274, 3.9275], [-2.8833, 10.8019, 10.8019], [4.9716, 4.9078, 4.9078], [6.8775, 4.9032, 6.8788], [6.875, 2.9418, 8.8373], [0.989, 10.7893, 14.7391], [8.8398, 4.9002, 8.8429], [6.8892, 0.9628, 10.7955], [6.8572, -0.9724, 12.7763], [8.8598, -1.0471, 10.836], [8.8318, 0.9806, 12.7712], [2.95, -2.945, 2.9453], [10.8049, 2.9451, 12.7644], [-2.9382, 2.9406, 10.8009], [4.9167, -2.9406, 4.9088], [6.8892, -2.9406, 6.892], [6.8572, -4.9214, 8.8273], [0.9769, 2.9385, 14.7291], [8.8598, -2.9811, 8.902], [10.8003, 0.9948, 14.7351], [2.9454, 6.8802, 8.8496], [4.9148, 6.8832, 6.8832], [4.9023, 8.8355, 8.8355], [2.95, 4.9096, 10.7999], [2.95, 2.9453, 12.7647], [4.9167, 2.946, 10.7955], [4.9167, 4.9089, 12.7691], [-0.9977, 0.9724, 2.9334], [6.8892, 6.8921, 12.7691], [0.9769, -0.9806, 2.9385], [1.0049, 1.0472, 4.8737], [6.8751, 4.9131, 14.7274], [6.8775, 2.9517, 16.6858], [8.8398, 2.9547, 14.7217], [8.8439, 4.9205, 16.6804], [2.9464, 1.0195, 6.8354], [2.9443, -0.9565, 8.8114], [4.9195, -0.9749, 6.8702], [4.9195, 0.9847, 8.8298], [-0.9774, 8.831, 10.8066], [-0.9798, 6.8725, 12.7679], [0.9849, 6.8669, 10.8096], [0.989, 8.8255, 12.7753], [2.9415, -2.9382, 10.7931], [2.9415, 10.7931, 12.7715], [-2.9756, 2.9364, 2.9364], [-2.9756, 4.9185, 4.9185], [2.9443, 8.8114, 14.7532], [2.9464, 6.8354, 16.7292], [4.9195, 6.8703, 14.7348], [4.9195, 8.8298, 16.6944], [-0.9977, 4.9215, 6.8825], [-0.9657, 2.9407, 8.8177], [1.0049, 2.9811, 6.8078], [0.9769, 4.9164, 8.8355], [-0.9798, 0.9824, 10.7966], [6.8775, 6.8788, 20.6129], [0.989, -0.9706, 10.7893], [0.9849, 0.988, 12.755], [2.9454, 0.9747, 14.715], [-4.9095, 6.8601, 8.8295], [-2.9526, 6.8743, 6.8742], [-2.94, 8.8265, 8.8265], [1.9232, 1.8865, 1.8865], [-0.016, -0.0176, -0.0176], [5.9325, 1.9569, 5.898], [3.9324, 0.0083, 3.9133], [5.8922, -1.959, 9.8139], [3.9238, -3.9208, 7.8489], [9.829, 1.9378, 9.8335], [7.8585, -0.0053, 7.8601], [5.8892, -5.8868, 5.8858], [11.7872, -0.0082, 11.7964], [1.9232, 5.9684, 5.9683], [-0.1477, 3.9275, 3.9274], [1.9742, 1.9787, 9.7926], [0.0036, 0.0053, 7.8496], [5.8892, 5.8859, 9.823], [3.9324, 3.9416, 7.8466], [5.8892, 1.969, 13.7416], [3.9238, 0.006, 11.7756], [1.9742, -1.9377, 5.8762], [7.8651, 3.9275, 11.7823], [-1.9656, 5.8868, 9.8239], [-3.9311, 3.9208, 7.8609], [1.9616, 9.8238, 9.8238], [-0.016, 7.8725, 7.8725], [1.9742, 5.8763, 13.772], [0.0102, 3.9275, 11.7823], [-1.9627, 1.959, 5.8959], [3.9238, 7.8489, 11.789], [5.9325, 5.898, 17.6666], [3.9324, 3.9133, 15.718], [-5.8933, 5.886, 5.886], [0.0189, 11.7823, 11.7823]]}}}}, "for reference, copper's vacancy, calculated alike": {"migration barrier, eV": {"r²SCAN": 0.81, "PBEsol": 0.82, "RPBE": 0.69}, "activation energy, with its formation, eV": {"r²SCAN": 1.96, "PBEsol": 2.07, "RPBE": 1.68}}, "run_times": ["r²SCAN relaxation of the crystal, and its stresses in each functional, in our DFT code (6 atoms): 37 s on 16 vCPUs (AMD EPYC).", "r²SCAN relaxation in our DFT code (96 atoms): 11 s on 16 vCPUs (AMD EPYC).", "r²SCAN single point, with a search for lower electronic states, in our DFT code (96 atoms): 258 s on 16 vCPUs (AMD EPYC).", "PBEsol single point, with a search for lower electronic states, in our DFT code (96 atoms): 77 s on 16 vCPUs (AMD EPYC).", "RPBE single point, with a search for lower electronic states, in our DFT code (96 atoms): 100 s on 16 vCPUs (AMD EPYC).", "r²SCAN vibrations in our DFT code, 4 runs (95 to 96 atoms): 9 to 84 s each on one H200.", "search for forms and paths on a learned potential (95 atoms): 134 s on 16 vCPUs (AMD EPYC).", "r²SCAN single points on proposed structures in our DFT code (95 atoms): 40 s on 16 vCPUs (AMD EPYC).", "r²SCAN relaxation in our DFT code (95 atoms): 7 s on one H200.", "r²SCAN climbing-image elastic band in our DFT code (95 atoms): 13 s on one H200.", "r²SCAN single point, with a search for lower electronic states, in our DFT code, 2 runs (95 atoms): 17 to 19 s each on one H200.", "PBEsol single point, with a search for lower electronic states, in our DFT code, 2 runs (95 atoms): 10 s each on one H200.", "RPBE single point, with a search for lower electronic states, in our DFT code, 2 runs (95 atoms): 11 to 16 s each on one H200."]}